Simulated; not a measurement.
{"series": "Thermal ALD on C54-TiSi₂(111) from TiCl4", "what_changes": "the co-reactant", "about": "These values are gathered from the members' own records, and the series may have further members that aren't given here. A pair of members is compared in the methods that have both. The methods disagree on it if two put it in opposite orders, each by more than any stated margin, and it's otherwise too close to tell if one is within that margin. Signs are counted likewise. A percentage is null where the mean size is within the margin. Agreement between methods doesn't show that they're right.", "quantities": [{"quantity": "the lowest temperature at which the film grows, limited or not, in K", "methods_and_checks": ["Our own mean-field simulations of thermal ALD on one face of the film, every 25 °C from 50 to 650 °C, with rate constants from plane-wave DFT: rev-vdW-DF2's structures and vibrations, and each functional's single points. The model has only the film's own surface and buries free carbon only where a quantity says so, so it can miss the decomposition that ends a real window. It assumes that by-products never return, so that an uphill cycle can run, that a dose of Si or B limits itself, and that just one layer of a compound film can react in a cycle, and mixes freely. It also assumes that H and a co-reactant's own species don't crowd the precursor's, though in DFT's layers they do. Many windows rest on that, so a note gives rev-vdW-DF2's value with shared crowding where it differs. Each cycle has its own list of steps, whose choice can change a carbon-bearing precursor's growth hundreds of times, and decide whether there is any. A full layer can jam, since a step's products need their whole size in it, which can give a false lack of growth. Growth can be very sensitive to those sizes: making one residue 7% smaller cut one cycle's a hundredfold, and giving fragments that differ only in H their own sizes, in place of one, moved some onsets by over 200 K, in several functionals alike. Growth counts as the film's where it's near its composition, the precursor doesn't go on depositing with its residues, and no one foreign solid stays favoured, with over one atom a nm² of its foreign elements on the face, through all the doses (in unlimited growth, the precursor's) of the last cycle, or of most of the last ones where they swing. One usually is after some dose, so a real film may be impure. Growth doesn't count as self-limited where a longer dose of the precursor, or of a co-reactant with Al or Zn, was found to raise the deposit steeply, to several layers. All four functionals put every checked deposition from a halide, a carbonyl or RuO4 too far uphill, by about half of its enthalpy's mean size, so a lack of growth, or etching, may be false even where they agree. This model missed our pass mark against published processes (70% of each outcome right, and temperatures within 50 K, better than guessing their median and 75% in order). So did an earlier version, whose cases guided its changes. It ran at its own doses, on flat faces, and is fitted to no case, but wasn't built blind to any. Growth counted, self-limited or not, at any temperature that the paper tried, unless one foreign solid stayed favoured. The figures are rev-vdW-DF2's. Its new cases are too few for a pass. Of 6 processes that grew the metal, it grew it in 3, but all of those are just old cases with one more dose. In 6 that grew an oxide or a nitride, it grew no metal, but nothing else either. For 7 precursors, its temperatures of decomposition were a mean 219 K from the published ones (42% of the absolute temperature; +162 K with its sign), or 120 K (23%; +40 K) if their carbon can become graphite, against 85 K for guessing their median. Many of the published ones are only upper bounds, and one is disputed. On the old cases, which are no test of the changes, it grew the metal in 19 of the 24 that did (RPBE in 4, and rev-vdW-DF2 in 2 if every adsorbate crowds every other), and wrongly in 3 of the 11 that didn't. It was off by 78 K (16%; +58 K) in 18 lowest reported temperatures of growth, against 47 K for guessing, and by 267 K (50%; +255 K) in 8 of decomposition, or 126 K (24%; +37 K) with graphite, against 86 K. Temperatures outside 50 to 650 °C count as those ends, and without graphite 9 of the 15 precursors didn't decompose below 650 °C. Most of the processes that grew the metal burn the ligands of Ru, Rh or Ir, and none confirms the model's growth from a chloride, or of a silicide or an aluminide. The model also missed our pass mark on published processes for Co, Cu, Ni, Pt, W and four nitrides, with no silicide or aluminide among them. They were listed beforehand, but the model was then changed after runs on closely related cycles, and a few weren't calculated. In rev-vdW-DF2 it grew the metal in 13 of 15 that did (7 if every adsorbate crowds every other, and 4 in RPBE), though two of those were only a Cu precursor's own decomposition. The count stayed at 13 until more of nitrogen's steps were added, which made it 14, but that came after these results had been seen, so the gain is no test. It grew the metal in just 2 of 12 more that had been set aside as poorer tests. It grew a conducting nitride in 2 of 10 that did, and only from 450 °C. Of 28 that gave an oxide, another nitride or nothing, it wrongly grew the conductor in 11 (4 with that crowding), and nothing in 14. With O₂ or O₃ as the only co-reactant, all 12 processes of Co, Cu, Ni and W really gave oxides, but it gave the metal in 7. It was off by a mean 122 K (23% of the absolute temperature; +89 K with its sign) in 11 lowest reported temperatures of growth, most of all on the nitrides, against 79 K for guessing their median. In 11 temperatures of decomposition, many only bounds and none on Cu or Ni, it was off by 264 K (51%; +264 K), or 135 K (26%; +84 K) with graphite, against 66 K. Those figures count as 650 °C the 2 that didn't grow below that, and the 7 that didn't decompose (1 with graphite)."], "members": [{"member": "Si2Cl6 and then H2", "note": "None up to 923 K in rev-vdW-DF2, r²SCAN+rVV10, optB88-vdW and RPBE. Near or below the simulated amounts of Si*, DFT's layers rebuild the face or react, so their saturation is unsure, and a real face may go on reacting."}, {"member": "Si2H6", "note": "None up to 923 K in r²SCAN+rVV10, optB88-vdW and RPBE. With shared crowding, none. Up to 400 °C the film is etched as TiCl3 in only some functionals (400 °C in r²SCAN+rVV10), so that may be their error. Near or below the simulated amounts of Si*, DFT's layers rebuild the face or react, so their saturation is unsure, and a real face may go on reacting.", "rev-vdW-DF2": 598.0}, {"member": "Si3H8", "note": "None up to 923 K in rev-vdW-DF2, r²SCAN+rVV10, optB88-vdW and RPBE. Near or below the simulated amounts of Si*, DFT's layers rebuild the face or react, so their saturation is unsure, and a real face may go on reacting."}, {"member": "SiCl4 and then H2", "note": "None up to 923 K in rev-vdW-DF2, r²SCAN+rVV10, optB88-vdW and RPBE. Near or below the simulated amounts of Si*, DFT's layers rebuild the face or react, so their saturation is unsure, and a real face may go on reacting."}, {"member": "SiH2Cl2", "note": "None up to 923 K in rev-vdW-DF2, r²SCAN+rVV10, optB88-vdW and RPBE. Near or below the simulated amounts of Cl* and Si*, DFT's layers rebuild the face or react, so their saturation is unsure, and a real face may go on reacting."}, {"member": "SiH2I2", "note": "None up to 923 K in rev-vdW-DF2, r²SCAN+rVV10, optB88-vdW and RPBE. Near or below the simulated amounts of Si*, DFT's layers rebuild the face or react, so their saturation is unsure, and a real face may go on reacting."}, {"member": "SiH3CH3", "note": "None up to 923 K in rev-vdW-DF2, r²SCAN+rVV10, optB88-vdW and RPBE. Near or below the simulated amounts of C* and Si*, DFT's layers rebuild the face or react, so their saturation is unsure, and a real face may go on reacting."}, {"member": "SiH3Cl", "note": "None up to 923 K in RPBE. With shared crowding, none. Near or below the simulated amounts of Si*, DFT's layers rebuild the face or react, so their saturation is unsure, and a real face may go on reacting.", "rev-vdW-DF2": 548.0, "r²SCAN+rVV10": 648.0, "optB88-vdW": 523.0}, {"member": "SiH3N(CH3)2", "note": "None up to 923 K in rev-vdW-DF2, r²SCAN+rVV10, optB88-vdW and RPBE. The cycles already deposit from 773 K in rev-vdW-DF2 (solid C) and 773 K in optB88-vdW (solid C), and only the favouring of that solid keeps this from counting. How much of it would form wasn't calculated. Near or below the simulated amounts of C* and Si*, DFT's layers rebuild the face or react, so their saturation is unsure, and a real face may go on reacting."}, {"member": "SiH4", "note": "None up to 923 K in RPBE. With shared crowding, none. Near or below the simulated amounts of Si*, DFT's layers rebuild the face or react, so their saturation is unsure, and a real face may go on reacting.", "rev-vdW-DF2": 523.0, "r²SCAN+rVV10": 548.0, "optB88-vdW": 523.0}, {"member": "SiH4 and then H2", "note": "None up to 923 K in RPBE. With shared crowding, none. Near or below the simulated amounts of Si*, DFT's layers rebuild the face or react, so their saturation is unsure, and a real face may go on reacting.", "rev-vdW-DF2": 523.0, "r²SCAN+rVV10": 548.0, "optB88-vdW": 523.0}, {"member": "SiHCl3 and then H2", "note": "None up to 923 K in rev-vdW-DF2, r²SCAN+rVV10, optB88-vdW and RPBE. In optB88-vdW the equations couldn't be integrated at some temperatures up to 400 °C, which count as giving no growth. In rev-vdW-DF2 at 50 to 125 and 250 to 400 °C a dose converts or removes nearly all of the main solid in the one layer within reach, so with a deeper reach it might go on. Near or below the simulated amounts of Cl* and Si*, DFT's layers rebuild the face or react, so their saturation is unsure, and a real face may go on reacting."}], "agreement": {"margin": 25.0, "all methods": {"on_each_member's_sign": {"agree": 3, "disagree": 0}, "on_each_pair's_order": {"agree": 0, "disagree": 0, "too_close_to_tell": 3}}, "r²SCAN+rVV10 against rev-vdW-DF2": {"on_each_member's_sign": {"agree": 3, "disagree": 0}, "on_each_pair's_order": {"agree": 0, "disagree": 0, "too_close_to_tell": 3}, "mean_absolute_difference_as_percent_of_the_mean_size": 9.4, "mean_absolute_difference_in_changes_between_members_as_percent_of_their_mean_size": null}, "optB88-vdW against rev-vdW-DF2": {"on_each_member's_sign": {"agree": 3, "disagree": 0}, "on_each_pair's_order": {"agree": 0, "disagree": 0, "too_close_to_tell": 3}, "mean_difference": -8.33, "mean_absolute_difference_as_percent_of_the_mean_size": 1.6, "mean_absolute_difference_in_changes_between_members_as_percent_of_their_mean_size": null}}}, {"quantity": "the width of the film's window of self-limited growth up to 400 °C, in K (25 for each temperature in it)", "methods_and_checks": ["Our own mean-field simulations of thermal ALD on one face of the film, every 25 °C from 50 to 650 °C, with rate constants from plane-wave DFT: rev-vdW-DF2's structures and vibrations, and each functional's single points. The model has only the film's own surface and buries free carbon only where a quantity says so, so it can miss the decomposition that ends a real window. It assumes that by-products never return, so that an uphill cycle can run, that a dose of Si or B limits itself, and that just one layer of a compound film can react in a cycle, and mixes freely. It also assumes that H and a co-reactant's own species don't crowd the precursor's, though in DFT's layers they do. Many windows rest on that, so a note gives rev-vdW-DF2's value with shared crowding where it differs. Each cycle has its own list of steps, whose choice can change a carbon-bearing precursor's growth hundreds of times, and decide whether there is any. A full layer can jam, since a step's products need their whole size in it, which can give a false lack of growth. Growth can be very sensitive to those sizes: making one residue 7% smaller cut one cycle's a hundredfold, and giving fragments that differ only in H their own sizes, in place of one, moved some onsets by over 200 K, in several functionals alike. Growth counts as the film's where it's near its composition, the precursor doesn't go on depositing with its residues, and no one foreign solid stays favoured, with over one atom a nm² of its foreign elements on the face, through all the doses (in unlimited growth, the precursor's) of the last cycle, or of most of the last ones where they swing. One usually is after some dose, so a real film may be impure. Growth doesn't count as self-limited where a longer dose of the precursor, or of a co-reactant with Al or Zn, was found to raise the deposit steeply, to several layers. All four functionals put every checked deposition from a halide, a carbonyl or RuO4 too far uphill, by about half of its enthalpy's mean size, so a lack of growth, or etching, may be false even where they agree. This model missed our pass mark against published processes (70% of each outcome right, and temperatures within 50 K, better than guessing their median and 75% in order). So did an earlier version, whose cases guided its changes. It ran at its own doses, on flat faces, and is fitted to no case, but wasn't built blind to any. Growth counted, self-limited or not, at any temperature that the paper tried, unless one foreign solid stayed favoured. The figures are rev-vdW-DF2's. Its new cases are too few for a pass. Of 6 processes that grew the metal, it grew it in 3, but all of those are just old cases with one more dose. In 6 that grew an oxide or a nitride, it grew no metal, but nothing else either. For 7 precursors, its temperatures of decomposition were a mean 219 K from the published ones (42% of the absolute temperature; +162 K with its sign), or 120 K (23%; +40 K) if their carbon can become graphite, against 85 K for guessing their median. Many of the published ones are only upper bounds, and one is disputed. On the old cases, which are no test of the changes, it grew the metal in 19 of the 24 that did (RPBE in 4, and rev-vdW-DF2 in 2 if every adsorbate crowds every other), and wrongly in 3 of the 11 that didn't. It was off by 78 K (16%; +58 K) in 18 lowest reported temperatures of growth, against 47 K for guessing, and by 267 K (50%; +255 K) in 8 of decomposition, or 126 K (24%; +37 K) with graphite, against 86 K. Temperatures outside 50 to 650 °C count as those ends, and without graphite 9 of the 15 precursors didn't decompose below 650 °C. Most of the processes that grew the metal burn the ligands of Ru, Rh or Ir, and none confirms the model's growth from a chloride, or of a silicide or an aluminide. The model also missed our pass mark on published processes for Co, Cu, Ni, Pt, W and four nitrides, with no silicide or aluminide among them. They were listed beforehand, but the model was then changed after runs on closely related cycles, and a few weren't calculated. In rev-vdW-DF2 it grew the metal in 13 of 15 that did (7 if every adsorbate crowds every other, and 4 in RPBE), though two of those were only a Cu precursor's own decomposition. The count stayed at 13 until more of nitrogen's steps were added, which made it 14, but that came after these results had been seen, so the gain is no test. It grew the metal in just 2 of 12 more that had been set aside as poorer tests. It grew a conducting nitride in 2 of 10 that did, and only from 450 °C. Of 28 that gave an oxide, another nitride or nothing, it wrongly grew the conductor in 11 (4 with that crowding), and nothing in 14. With O₂ or O₃ as the only co-reactant, all 12 processes of Co, Cu, Ni and W really gave oxides, but it gave the metal in 7. It was off by a mean 122 K (23% of the absolute temperature; +89 K with its sign) in 11 lowest reported temperatures of growth, most of all on the nitrides, against 79 K for guessing their median. In 11 temperatures of decomposition, many only bounds and none on Cu or Ni, it was off by 264 K (51%; +264 K), or 135 K (26%; +84 K) with graphite, against 66 K. Those figures count as 650 °C the 2 that didn't grow below that, and the 7 that didn't decompose (1 with graphite)."], "members": [{"member": "Si2Cl6 and then H2", "note": "Near or below the simulated amounts of Si*, DFT's layers rebuild the face or react, so their saturation is unsure, and a real face may go on reacting.", "rev-vdW-DF2": 0.0, "r²SCAN+rVV10": 0.0, "optB88-vdW": 0.0, "RPBE": 0.0}, {"member": "Si2H6", "note": "With shared crowding, 0 K. Up to 400 °C the film is etched as TiCl3 in only some functionals (400 °C in r²SCAN+rVV10), so that may be their error. Near or below the simulated amounts of Si*, DFT's layers rebuild the face or react, so their saturation is unsure, and a real face may go on reacting.", "r²SCAN+rVV10": 0.0, "optB88-vdW": 0.0, "RPBE": 0.0}, {"member": "Si3H8", "note": "Near or below the simulated amounts of Si*, DFT's layers rebuild the face or react, so their saturation is unsure, and a real face may go on reacting.", "rev-vdW-DF2": 0.0, "r²SCAN+rVV10": 0.0, "optB88-vdW": 0.0, "RPBE": 0.0}, {"member": "SiCl4 and then H2", "note": "Near or below the simulated amounts of Si*, DFT's layers rebuild the face or react, so their saturation is unsure, and a real face may go on reacting.", "rev-vdW-DF2": 0.0, "r²SCAN+rVV10": 0.0, "optB88-vdW": 0.0, "RPBE": 0.0}, {"member": "SiH2Cl2", "note": "Near or below the simulated amounts of Cl* and Si*, DFT's layers rebuild the face or react, so their saturation is unsure, and a real face may go on reacting.", "rev-vdW-DF2": 0.0, "r²SCAN+rVV10": 0.0, "optB88-vdW": 0.0, "RPBE": 0.0}, {"member": "SiH2I2", "note": "Near or below the simulated amounts of Si*, DFT's layers rebuild the face or react, so their saturation is unsure, and a real face may go on reacting.", "rev-vdW-DF2": 0.0, "r²SCAN+rVV10": 0.0, "optB88-vdW": 0.0, "RPBE": 0.0}, {"member": "SiH3CH3", "note": "Near or below the simulated amounts of C* and Si*, DFT's layers rebuild the face or react, so their saturation is unsure, and a real face may go on reacting.", "rev-vdW-DF2": 0.0, "r²SCAN+rVV10": 0.0, "optB88-vdW": 0.0, "RPBE": 0.0}, {"member": "SiH3Cl", "note": "With shared crowding, 0 K. Near or below the simulated amounts of Si*, DFT's layers rebuild the face or react, so their saturation is unsure, and a real face may go on reacting.", "RPBE": 0.0}, {"member": "SiH3N(CH3)2", "note": "Near or below the simulated amounts of C* and Si*, DFT's layers rebuild the face or react, so their saturation is unsure, and a real face may go on reacting.", "rev-vdW-DF2": 0.0, "r²SCAN+rVV10": 0.0, "optB88-vdW": 0.0, "RPBE": 0.0}, {"member": "SiH4", "note": "With shared crowding, 0 K. Near or below the simulated amounts of Si*, DFT's layers rebuild the face or react, so their saturation is unsure, and a real face may go on reacting.", "RPBE": 0.0}, {"member": "SiH4 and then H2", "note": "With shared crowding, 0 K. Near or below the simulated amounts of Si*, DFT's layers rebuild the face or react, so their saturation is unsure, and a real face may go on reacting.", "RPBE": 0.0}, {"member": "SiHCl3 and then H2", "note": "In optB88-vdW the equations couldn't be integrated at some temperatures up to 400 °C, which count as giving no growth. In rev-vdW-DF2 at 50 to 125 and 250 to 400 °C a dose converts or removes nearly all of the main solid in the one layer within reach, so with a deeper reach it might go on. Near or below the simulated amounts of Cl* and Si*, DFT's layers rebuild the face or react, so their saturation is unsure, and a real face may go on reacting.", "rev-vdW-DF2": 0.0, "r²SCAN+rVV10": 0.0, "optB88-vdW": 0.0, "RPBE": 0.0}]}]}